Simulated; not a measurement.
{"series": "Pairs of an interstitial H with a defect between the sites in fluorite-type CaF2, at the charge 0", "what_changes": "the partner", "about": "These values are gathered from the members' own records, and the series may have further members that aren't given here. A pair of members is compared in the methods that have both. The methods disagree on it if two put it in opposite orders, each by more than any stated margin, and it's otherwise too close to tell if one is within that margin. Signs are counted likewise. A percentage is null where the mean size is within the margin. Agreement between methods doesn't show that they're right.", "quantities": [{"quantity": "the relaxation volume, in Å³", "methods_and_checks": ["Plane-wave PAW DFT, from supercells' stresses, with each method on its own lattice. Against measurements, and as a share of their mean size, HSE06 missed the volumes of 12 dopants in Si, Ge, GaAs and diamond by 20% on average, the pressure shifts of 16 levels in Si, Ge, GaAs and InP by 19%, and the traceless dipoles of 6 defects in Si and diamond by 26%, with every clear sign right. Most of those levels' shifts are largely the band's own. No other host was checked, and so no oxide or nitride."], "members": [{"member": "an interstitial F", "HSE06": 10.3, "DD-r²SCAN": 8.9, "r²SCAN": 9.5}, {"member": "an interstitial H", "HSE06": 5.2, "DD-r²SCAN": 4.7, "r²SCAN": 4.9}], "agreement": {"margin": 0.7, "all methods": {"on_each_member's_sign": {"agree": 2, "disagree": 0}, "on_each_pair's_order": {"agree": 1, "disagree": 0}}, "DD-r²SCAN against HSE06": {"on_each_member's_sign": {"agree": 2, "disagree": 0}, "on_each_pair's_order": {"agree": 1, "disagree": 0}, "mean_difference": -0.95, "mean_absolute_difference_as_percent_of_the_mean_size": 12.3, "mean_absolute_difference_in_changes_between_members_as_percent_of_their_mean_size": 17.6}, "r²SCAN against HSE06": {"on_each_member's_sign": {"agree": 2, "disagree": 0}, "on_each_pair's_order": {"agree": 1, "disagree": 0}, "mean_difference": -0.55, "mean_absolute_difference_as_percent_of_the_mean_size": 7.1, "mean_absolute_difference_in_changes_between_members_as_percent_of_their_mean_size": 9.8}}}]}